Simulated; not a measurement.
{"formula": "Ir3Ga2S2", "space_group": "R-3m", "property": "Bader charges", "method": {"name": "r²SCAN, with Bader's analysis of the density", "program": "our DFT code", "known_error": "In our tests on over 100 crystals, our DFT code's and VASP's mean charges of an element differed by 0.01 e in the median, and by about 0.3 e at most, in perchlorates, where our DFT code's match a calculation with all the electrons."}, "notes": ["A Bader charge is not an oxidation state: in a salt it's usually smaller, and in an alloy it also counts how the atoms share the space.", "Our own script averages the atoms' charges, and gives any maximum of the density on a bond between two like atoms of a non-metal or metalloid to those atoms.", "Electrons between the atoms, as in an electride, count as an atom's unless the density has a maximum there.", "The values leave out spin–orbit coupling."], "values": {"mean_charges_e": {"Ir": -0.24, "Ga": 0.87, "S": -0.5}, "mean_basin_volumes_Å3": {"Ir": 17.8, "Ga": 12.6, "S": 17.2}}, "structure": {"cell": {"a": 5.551, "c": 12.699}, "sites": [["Ir", "9d", 0.5, 0, 0.5], ["Ga", "3a", 0, 0, 0], ["Ga", "3b", 0, 0, 0.5], ["S", "6c", 0, 0, 0.2951]], "relaxed_in": "r²SCAN", "starting_structure": "a guess, made by putting other elements into a known structure and scaling its cell"}, "ground_state": {"method": "r²SCAN", "program": "our DFT code", "energy_above_hull_meV_per_atom": 150, "magnetic_order": "none"}, "run_times": {"this_property": ["Our DFT code, r²SCAN single point with Bader charges (7 atoms, 900 k-points): 39 s on 4 vCPUs (Intel Xeon)."]}}